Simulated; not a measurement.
{"material": "Cmcm VB(010) on F-43m GaN(110)", "family": "metals on semiconductors and insulators", "design": {"substrate": "GaN F-43m", "film": "VB", "fit": 1}, "method": "One abrupt interface between two stoichiometric slabs in vacuum, at 0 K, with the film strained to the substrate. Indices are on the axes of each space group's standard setting. Each crystal was relaxed beforehand in r²SCAN+rVV10 in VASP. The learned potential PET-MAD ranked its faces and endings, and with D3 chose the arrangement, and but for magnetic metals and some other magnets set the film's thinning and inner displacements and each slab's far face, which DFT holds as they are. r²SCAN+rVV10 in our DFT code (PAW, 480 eV, dipole correction) relaxed up to 6 Å on each side of the interface, and the same atoms of each slab alone, for up to three pairs of endings. The values are those of the pair with the highest work of separation less the cost of its two cuts, which is the potential's less what the bare slabs gain in DFT. Band edges are those of the unstrained bulk crystals in HSE06, plus any spin–orbit shift from r²SCAN in VASP, lined up by the atoms' potentials in each slab's middle, and followed to the interface along any field there.", "check_against_measurements": {"summary": "The barriers were compared with published measurements on 249 pairs, whatever face was measured and with a pair's two barriers related by its measured gap, and were 0.45 eV off for electrons and 0.53 for holes (root mean square), with the largest misses on wide gaps. Their differences between two substrates under one metal beat predicting none, though for electrons only narrowly without the gaps of over 5 eV, but those between two metals on one substrate didn't: they were 0.44 eV off against 0.38, though 70% of those measured at 0.2 eV or more had the right sign. The works were compared with those of 62 pairs, mostly from liquid drops on ceramics or glass and then raised by 28% (the median by which the solid metals' calculated surface energies exceed their liquids' measured surface tensions), and were 0.76 J/m² too high on average, most of all on nitrides, SiC and diamond, and their differences were worse than predicting none (1.04 against 0.54 J/m²). The dipole is unchecked. Where two metals' barriers were calculated to differ by 0.65 eV or more, the measured difference was typically a third of that, so a ranking of metals is the calculation's, and may not hold in real contacts. The 25 electron barriers that were calculated at 0.6 eV or less, with 1.5 eV or more for holes, were 0.5 eV too low on average. About a fifth of the library was added after this comparison: most of its magnets, ordered alloys and semimetals, every crystal of over 24 atoms, and those with Pr, Nd or a noble gas. Eleven electron barriers with those metals, seven of them Cr's, were then 0.77 eV off, or 0.43 without Cr on BN, which was 2.2 eV too low. Three more were stopped unfinished.", "properties": {"electron barrier": {"bar": "missed, with an error in a change of substrate of 0.63 eV, against a bar of 0.40 and 1.31 for predicting no change", "least_change_taken_as_resolved": "0.65 eV"}, "hole barrier": {"bar": "missed, with an error in a change of substrate of 0.80 eV, against a bar of 0.40 and 1.71 for predicting no change", "least_change_taken_as_resolved": "0.8 eV"}}, "failed": {"a barrier's change between two metals on one substrate": "an error of 0.44 eV, against a bar of 0.40 and 0.38 for predicting no change", "work of separation": "an error in a change of 1.04 J/m², against a bar of 0.45 and 0.54 for predicting no change"}}, "known_limit": "Against measurements of liquid metals on crystals with a gap, this method's works of separation did worse than predicting no change. They are those of ideal, clean faces, and can be many times the measured ones, above all on diamond, SiC and nitrides. Our DFT code often warns that a k-mesh, which is shifted off Γ, lacks the crystal's symmetry. For 107 bulk crystals with that warning, the HSE06 gaps were within 0.1 eV of VASP's. Its effect on the slabs is untested.", "warnings": ["Nothing tests how far the two crystals would react in time, or whether this interface could be grown. Other faces, endings or oxygen contents can give very different values."], "substrate": {"formula": "GaN", "space_group": "F-43m", "lattice_lengths_A": [4.497, 4.497, 4.497], "face": "(110)", "cells_in_the_ending": 1, "outer_planes_before_relaxing": "GaN, GaN at 1.6 Å", "on_the_relaxed_bare_face": "each element's outermost atom lies at a depth of 0.0 Å for N and 0.2 Å for Ga", "hse06_gap_eV": 3.0, "r2scan_rvv10_gap_without_spin_orbit_coupling_eV": 2.14, "spin_orbit_coupling_included": true, "bare_ionisation_energy_eV": 6.67, "bare_electron_affinity_eV": 3.66}, "film": {"formula": "VB", "space_group": "Cmcm", "lattice_lengths_A": [3.031, 7.999, 2.955], "face": "(010)", "cells_in_the_ending": 1, "outer_planes_before_relaxing": "V, B at 0.7 Å, B at 1.7 Å, V at 2.4 Å", "on_the_relaxed_bare_face": "each element's outermost atom lies at a depth of 0.0 Å for V and 0.5 Å for B", "note": "The lattice lengths are the unstrained crystal's, and the bare levels the strained film's.", "bare_work_function_eV": 3.57}, "fit": "3 cells of VB(010) on 2 of GaN(110), with [100] along [1-10], in 28.6 Å² and 84 atoms; the film is strained by +4.9% and +1.4% in the plane and −0.9% along its normal", "values": {"electron_barrier_eV": 0.62, "hole_barrier_eV": 2.39, "work_of_separation_J_per_m2": 3.7, "shortest_distance_across_A": 1.85, "interface_dipole_eV": -0.71}, "standard_errors": {}, "definitions": {"electron_barrier_eV": "The substrate's conduction edge less the Fermi level.", "hole_barrier_eV": "The Fermi level less the substrate's valence edge.", "work_of_separation_J_per_m2": "The energy to part the interface into two relaxed slabs, with the film still strained.", "shortest_distance_across_A": "The shortest distance between an atom of the substrate and one of the film.", "interface_dipole_eV": "How far joining raises the film's levels against the substrate's, from where a common vacuum level puts them."}, "search": ["the learned potential PET-MAD, with D3's dispersion, relaxed 32 placings of 2 pairs of endings, and has a work of separation of 3.81 J/m² for this one", "GaN ends, before relaxing and in one cell of its face, in GaN, GaN at 1.6 Å", "VB ends, before relaxing and in one cell of its face, in V, B at 0.7 Å, B at 1.7 Å, V at 2.4 Å"], "other_endings": [], "bonding": "shortest distance across 1.85 Å (V–N, the film's atom first); contacts within 1.17 times their covalent radii and 0.7 Å of both atoms' shortest: V–N 10.5 per nm² at 1.85–2.27 Å, B–Ga 3.5 per nm² at 2.35 Å, V–Ga 7.0 per nm² at 2.53 Å", "structure": {"cell_A": [[3.18, 0.0, 0.0], [0.0, 8.993, 0.0], [0.0, 0.0, 43.2]], "symbols": "Ga N Ga N Ga N Ga N Ga N Ga N Ga N Ga N Ga N Ga N Ga N Ga N Ga N Ga N Ga N Ga N Ga N Ga N Ga N Ga N Ga N Ga N Ga N Ga N V B B V V B B V V B B V V B B V V B B V V B B V V B B V V B B V V B B V", "substrate_atoms": 48, "positions_from_the_learned_potential_A": [[1.59, 2.47, 7.16], [0.0, 3.36, 6.93], [0.0, 0.02, 8.49], [1.59, 1.12, 8.53], [1.59, 2.26, 10.14], [0.0, 3.38, 10.11], [0.0, 0.0, 11.71], [1.59, 1.12, 11.71], [1.59, 2.25, 13.3], [0.0, 3.37, 13.3], [3.18, 0.0, 14.89], [1.59, 1.12, 14.89], [1.59, 2.25, 16.48], [3.18, 3.37, 16.48], [0.0, 0.0, 18.07], [1.59, 1.12, 18.07], [1.59, 2.24, 19.64], [3.18, 3.37, 19.65], [3.18, 0.01, 21.23], [1.59, 1.12, 21.23], [1.59, 2.26, 22.8], [3.18, 3.37, 22.78], [3.18, 8.88, 24.43], [1.59, 1.07, 24.31], [1.59, 6.96, 7.16], [0.0, 7.86, 6.93], [0.0, 4.51, 8.49], [1.59, 5.61, 8.53], [1.59, 6.75, 10.14], [0.0, 7.88, 10.11], [0.0, 4.5, 11.71], [1.59, 5.62, 11.71], [1.59, 6.74, 13.3], [0.0, 7.87, 13.3], [3.18, 4.5, 14.89], [1.59, 5.62, 14.89], [1.59, 6.74, 16.48], [3.18, 7.87, 16.48], [0.0, 4.5, 18.07], [1.59, 5.62, 18.07], [1.59, 6.75, 19.64], [3.18, 7.87, 19.66], [3.18, 4.5, 21.2], [1.59, 5.62, 21.25], [1.59, 6.74, 22.83], [3.18, 7.84, 22.83], [3.18, 4.51, 24.32], [1.59, 5.68, 24.5], [1.59, 8.66, 36.27], [3.18, 7.16, 35.77], [3.18, 8.66, 34.74], [1.59, 7.16, 34.11], [3.18, 8.66, 32.44], [1.59, 7.16, 31.81], [1.59, 8.66, 30.8], [3.18, 7.17, 30.16], [1.59, 8.66, 28.45], [3.18, 7.17, 27.82], [0.0, 8.64, 26.8], [1.59, 6.97, 26.16], [1.59, 2.66, 36.27], [3.18, 1.16, 35.77], [3.18, 2.67, 34.74], [1.59, 1.17, 34.11], [3.18, 2.67, 32.44], [1.59, 1.17, 31.81], [1.59, 2.67, 30.8], [3.18, 1.16, 30.15], [1.59, 2.66, 28.5], [3.18, 1.16, 27.82], [3.18, 2.68, 26.87], [1.59, 1.22, 26.18], [1.59, 5.66, 36.27], [3.18, 4.16, 35.77], [3.18, 5.66, 34.74], [1.59, 4.16, 34.11], [3.18, 5.66, 32.44], [1.59, 4.16, 31.81], [1.59, 5.66, 30.8], [3.18, 4.16, 30.18], [1.59, 5.67, 28.54], [3.18, 4.16, 27.89], [3.18, 5.65, 26.97], [1.59, 4.27, 26.27]], "relaxed_positions_A": [[1.59, 2.47, 7.16], [0.0, 3.36, 6.93], [0.0, 0.02, 8.49], [1.59, 1.12, 8.53], [1.59, 2.26, 10.14], [0.0, 3.38, 10.11], [0.0, 0.0, 11.71], [1.59, 1.12, 11.71], [1.59, 2.25, 13.3], [0.0, 3.37, 13.3], [3.18, 0.0, 14.89], [1.59, 1.12, 14.89], [1.59, 2.25, 16.48], [3.18, 3.37, 16.48], [0.0, 0.0, 18.07], [1.59, 1.12, 18.07], [1.59, 2.24, 19.65], [3.18, 3.36, 19.64], [3.18, 0.0, 21.25], [1.59, 1.12, 21.24], [1.59, 2.25, 22.83], [3.18, 3.37, 22.78], [3.18, 8.78, 24.51], [1.59, 1.06, 24.34], [1.59, 6.96, 7.16], [0.0, 7.86, 6.93], [0.0, 4.51, 8.49], [1.59, 5.61, 8.53], [1.59, 6.75, 10.14], [0.0, 7.88, 10.11], [0.0, 4.5, 11.71], [1.59, 5.62, 11.71], [1.59, 6.74, 13.3], [0.0, 7.87, 13.3], [3.18, 4.5, 14.89], [1.59, 5.62, 14.89], [1.59, 6.74, 16.48], [3.18, 7.87, 16.48], [0.0, 4.5, 18.07], [1.59, 5.62, 18.07], [1.59, 6.75, 19.65], [3.18, 7.87, 19.66], [3.18, 4.49, 21.21], [1.59, 5.61, 21.24], [1.59, 6.73, 22.84], [3.18, 7.83, 22.81], [3.18, 4.53, 24.33], [1.59, 5.68, 24.5], [1.59, 8.68, 36.31], [3.18, 7.18, 35.81], [3.18, 8.68, 34.79], [1.59, 7.19, 34.16], [3.18, 8.68, 32.49], [1.59, 7.19, 31.86], [1.59, 8.68, 30.85], [3.18, 7.19, 30.2], [1.59, 8.68, 28.49], [3.18, 7.19, 27.86], [-0.0, 8.68, 26.86], [1.59, 7.02, 26.21], [1.59, 2.69, 36.31], [3.18, 1.19, 35.81], [3.18, 2.69, 34.79], [1.59, 1.19, 34.16], [3.18, 2.69, 32.49], [1.59, 1.19, 31.86], [1.59, 2.69, 30.85], [3.18, 1.19, 30.19], [1.59, 2.67, 28.55], [3.18, 1.19, 27.87], [3.18, 2.7, 26.93], [1.59, 1.25, 26.18], [1.59, 5.68, 36.31], [3.18, 4.19, 35.81], [3.18, 5.69, 34.79], [1.59, 4.19, 34.16], [3.18, 5.69, 32.49], [1.59, 4.19, 31.86], [1.59, 5.69, 30.85], [3.18, 4.19, 30.21], [1.59, 5.69, 28.56], [3.18, 4.17, 27.93], [3.18, 5.68, 26.99], [1.59, 4.27, 26.28]], "largest_force_eV_per_A": 0.059}, "run_times": ["structure search with the learned potential PET-MAD and D3 (84 atoms): 156 s on 16 vCPUs (AMD EPYC).", "r²SCAN+rVV10 potentials and edges of a bulk crystal in our DFT code (2 atoms): 6 s on 16 vCPUs (AMD EPYC).", "HSE06 band edges of a bulk crystal in our DFT code (2 atoms): 4 s on 16 vCPUs (AMD EPYC).", "r²SCAN+rVV10 relaxation of a slab in our DFT code, 3 runs (36 to 84 atoms): 42 to 266 s each on 16 vCPUs (Intel Xeon).", "r²SCAN+rVV10 single point of a slab in our DFT code, 3 runs (36 to 84 atoms): 47 to 167 s each on 16 vCPUs (AMD EPYC, Intel Xeon)."]}